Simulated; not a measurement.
{"formula": "Ge4Te9", "space_group": "Pca2_1", "property": "orbital make-up of the electronic states", "method": {"name": "r²SCAN+rVV10, with Löwdin's projections of the states", "program": "our DFT code", "known_error": "In our tests on 61 crystals, our DFT code and VASP agreed within 0.05 eV on a centre and 1 point on a share nine times in ten, but another choice of orbitals often changes a share by 10 to 60% of itself, and typically moves a centre by 0.1 eV, or by 0.3 for an early metal's d and 0.7 for a metal's p."}, "notes": ["Our DFT code projects the states on free atoms' orbitals, made orthogonal by Löwdin's method, and our own script averages over energy, so counts and shares are approximate.", "A shell's centre is the mean energy of the middle 80% of its filled states, over all its element's atoms, and its marks are the means around their 10% and 90% points. Its count includes its share of the bonds, so a formally empty shell has one too.", "Energies are from the valence-band top, and states are counted down to −17 eV. A shell may have gaps between its marks, so its centre is a mean and needn't be a level. Weight in a distant band can pull a mark far out, and the centre too.", "The shares of the highest filled and the lowest empty state are means over any states that are degenerate with them. Those within 0.3 eV can differ, since a flatter band nearby can outweigh that state.", "The rest of the states lies in shells that aren't named, such as most elements' outer s, or in no orbital, as between the atoms.", "These states are calculated without spin–orbit coupling, which would split Te 5p.", "The remaining notes are on the crystal's structure and ground state.", "Without spin–orbit coupling, a narrow gap in r²SCAN+rVV10 of a compound of Sb, Te, Hg or Tl can be too wide as well as too narrow."], "values": {"filled_shells": {"Ge 4s": {"electrons_per_atom": 1.4, "centre_eV": -9.25, "lower_mark_eV": -12.9, "upper_mark_eV": -5.8}, "Ge 4p": {"electrons_per_atom": 2.5, "centre_eV": null, "lower_mark_eV": null, "upper_mark_eV": -1.9}, "Te 5s": {"electrons_per_atom": 1.8, "centre_eV": -10.72, "lower_mark_eV": -12.7, "upper_mark_eV": -5.6}, "Te 5p": {"electrons_per_atom": 4.1, "centre_eV": -2.24, "lower_mark_eV": -5.6, "upper_mark_eV": -0.5}}, "shares_within_0.3_eV_of_the_valence_band_top_percent": {"Te 5p": 95, "Ge 4p": 2, "Te 5s": 1, "Ge 4s": 1, "the rest": 1}, "shares_within_0.3_eV_of_the_conduction_band_bottom_percent": {"Te 5p": 62, "Ge 4s": 24, "Ge 4p": 7, "Te 5s": 3, "the rest": 5}, "shares_of_the_highest_filled_state_percent": {"Te 5p": 94, "Ge 4p": 2, "Ge 4s": 2, "Te 5s": 1, "the rest": 2}, "shares_of_the_lowest_empty_state_percent": {"Te 5p": 61, "Ge 4s": 25, "Ge 4p": 5, "Te 5s": 4, "the rest": 4}}, "structure": {"cell": {"a": 19.344, "b": 7.645, "c": 12.59}, "sites": [["Ge", "4a", 0.0433, 0.1729, -0.0039], ["Ge", "4a", 0.1449, 0.6831, 0.5], ["Ge", "4a", 0.1677, 0.809, 0.0788], ["Ge", "4a", 0.2274, 0.3057, 0.0571], ["Te", "4a", 0.012, 0.3354, 0.1727], ["Te", "4a", 0.041, 0.8341, 0.0175], ["Te", "4a", 0.0531, 0.7675, 0.3571], ["Te", "4a", 0.1121, 0.8465, 0.674], ["Te", "4a", 0.1485, 0.2935, 0.8908], ["Te", "4a", 0.1413, 0.3435, 0.5265], ["Te", "4a", 0.1751, 0.5269, 0.1933], ["Te", "4a", 0.2165, 0.0565, 0.1977], ["Te", "4a", 0.2396, 0.7687, 0.9091]], "relaxed_in": "r²SCAN+rVV10", "starting_structure": "a guess, made by putting other elements into another crystal's structure, and relaxing or resizing it with learned potentials"}, "ground_state": {"method": "r²SCAN+rVV10", "program": "our DFT code", "energy_above_hull_meV_per_atom": 24, "magnetic_order": "none"}, "notes_on_the_results": {"notes": ["Part of Ge 4p lies far down, among the s bands, which pull its lower mark down to −11.3 eV, and can pull its centre too, which comes out at −4.58 eV, so neither is given as a value."]}, "run_times": {"this_property": ["Our DFT code, r²SCAN+rVV10 single point with density of states (52 atoms, 36 k-points, 120-point k-mesh for the density of states): 17 min on 16 vCPUs (AMD EPYC)."]}}